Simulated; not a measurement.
{"material": "F-43m ZnS(110) on Pnnm RuAs₂(010)", "family": "junctions of semiconductors and insulators", "design": {"substrate": "RuAs2", "film": "ZnS", "fit": 1}, "method": "One abrupt interface between two stoichiometric slabs in vacuum, at 0 K, with the film strained to the substrate. Indices are on the axes of each space group's standard setting. Each crystal was relaxed beforehand in r²SCAN+rVV10 in VASP. The learned potential PET-MAD ranked its faces and endings, and with D3 chose the arrangement, and but for magnetic metals and some other magnets set the film's thinning and inner displacements and each slab's far face, which DFT holds as they are. r²SCAN+rVV10 in our DFT code (PAW, 480 eV, dipole correction) relaxed up to 6 Å on each side of the interface, and the same atoms of each slab alone, for up to three pairs of endings. The values are those of the pair with the highest work of separation less the cost of its two cuts, which is the potential's less what the bare slabs gain in DFT. Band edges are those of the unstrained bulk crystals in HSE06, plus any spin–orbit shift from r²SCAN in VASP, lined up by the atoms' potentials in each slab's middle, and followed to the interface along any field there.", "check_against_measurements": {"summary": "The valence offsets were compared with published measurements on 103 pairs, whatever face was measured, and the conduction offsets on 40, many of them derived from measured gaps. They were 0.91 and 0.93 eV off (root mean square). Half of the valence offsets were within 0.38 eV, but 19 missed by over 1 eV, and the worst by 3.9 eV. Sorted afterwards, those with a face that is said to be made neutral by a partly filled plane, or with a warning of a field, did no better than predicting no change, and those with a gap of over 6 eV were about 1.2 eV off. The work and the dipole are unchecked. About a fifth of the library was added after this comparison: most of its magnets, ordered alloys and semimetals, every crystal of over 24 atoms, and those with Pr, Nd or a noble gas.", "properties": {"valence offset": {"bar": "missed, with a mean error in a change of 0.92 eV, against a bar of 0.35 and 1.76 for predicting no change", "least_change_taken_as_resolved": "0.95 eV"}, "conduction offset": {"bar": "missed, with a mean error in a change of 0.70 eV, against a bar of 0.35 and 1.42 for predicting no change", "least_change_taken_as_resolved": "0.95 eV"}}}, "known_limit": "Our DFT code often warns that a k-mesh, which is shifted off Γ, lacks the crystal's symmetry. For 107 bulk crystals with that warning, the HSE06 gaps were within 0.1 eV of VASP's. Its effect on the slabs is untested.", "warnings": ["Nothing tests how far the two crystals would react in time, or whether this interface could be grown. Other faces, endings or oxygen contents can give very different values."], "substrate": {"formula": "RuAs2", "space_group": "Pnnm", "lattice_lengths_A": [5.427, 6.193, 2.992], "face": "(010)", "cells_in_the_ending": 1, "outer_planes_before_relaxing": "As, Ru at 0.8 Å, As at 1.7 Å", "on_the_relaxed_bare_face": "each element's outermost atom lies at a depth of 0.0 Å for As and 1.0 Å for Ru", "hse06_gap_eV": 1.0, "r2scan_rvv10_gap_without_spin_orbit_coupling_eV": 0.62, "spin_orbit_coupling_included": true, "bare_ionisation_energy_eV": 5.89, "bare_electron_affinity_eV": 4.89}, "film": {"formula": "ZnS", "space_group": "F-43m", "lattice_lengths_A": [5.37, 5.37, 5.37], "face": "(110)", "cells_in_the_ending": 1, "outer_planes_before_relaxing": "ZnS, ZnS at 1.9 Å", "on_the_relaxed_bare_face": "each element's outermost atom lies at a depth of 0.0 Å for S and 0.6 Å for Zn", "note": "The lattice lengths are the unstrained crystal's, and the bare levels the strained film's.", "hse06_gap_eV": 3.4, "r2scan_rvv10_gap_without_spin_orbit_coupling_eV": 2.7, "spin_orbit_coupling_included": true, "bare_ionisation_energy_eV": 6.8, "bare_electron_affinity_eV": 3.39}, "fit": "4 cells of ZnS(110) on 5 of RuAs₂(010), with [001] along [100], in 81.2 Å² and 200 atoms; the film is strained by +1.1% and −1.5% in the plane and +0.0% along its normal", "values": {"valence_offset_eV": -0.6, "conduction_offset_eV": 1.8, "work_of_separation_J_per_m2": 1.25, "shortest_distance_across_A": 2.44, "interface_dipole_eV": 0.31, "alignment": "straddling (type I), with the lower conduction edge in RuAs₂ and the higher valence edge in RuAs₂"}, "standard_errors": {}, "definitions": {"valence_offset_eV": "The film's valence edge less the substrate's.", "conduction_offset_eV": "The film's conduction edge less the substrate's.", "work_of_separation_J_per_m2": "The energy to part the interface into two relaxed slabs, with the film still strained.", "shortest_distance_across_A": "The shortest distance between an atom of the substrate and one of the film.", "interface_dipole_eV": "How far joining raises the film's levels against the substrate's, from where a common vacuum level puts them."}, "search": ["the learned potential PET-MAD, with D3's dispersion, relaxed 32 placings, and has a work of separation of 1.35 J/m² for this one", "RuAs₂ ends, before relaxing and in one cell of its face, in As, Ru at 0.8 Å, As at 1.7 Å", "ZnS ends, before relaxing and in one cell of its face, in ZnS, ZnS at 1.9 Å"], "other_endings": [], "bonding": "shortest distance across 2.44 Å (Zn–As, the film's atom first); contacts within 1.17 times their covalent radii and 0.7 Å of both atoms' shortest: Zn–As 6.2 per nm² at 2.44–2.75 Å, S–Ru 4.9 per nm² at 2.57–2.77 Å", "structure": {"cell_A": [[0.0, 5.427, 0.0], [-14.958, 0.0, 0.0], [0.0, 0.0, 56.0]], "symbols": "As Ru As As Ru As As Ru As As Ru As As Ru As As Ru As As Ru As As Ru As As Ru As As Ru As As Ru As As Ru As As Ru As As Ru As As Ru As As Ru As As Ru As As Ru As As Ru As As Ru As As Ru As As Ru As As Ru As As Ru As As Ru As As Ru As As Ru As As Ru As As Ru As As Ru As As Ru As As Ru As As Ru As As Ru As As Ru As As Ru As As Ru As As Ru As As Ru As As Ru As Zn S Zn S Zn S Zn S Zn S Zn S Zn S Zn S Zn S Zn S Zn S Zn S Zn S Zn S Zn S Zn S Zn S Zn S Zn S Zn S Zn S Zn S Zn S Zn S Zn S Zn S Zn S Zn S Zn S Zn S Zn S Zn S Zn S Zn S Zn S Zn S Zn S Zn S Zn S Zn S", "substrate_atoms": 120, "positions_from_the_learned_potential_A": [[-11.96, 4.52, 6.89], [-10.47, 2.79, 7.83], [-11.96, 0.96, 8.55], [-10.46, 3.65, 10.02], [-11.96, 0.01, 10.83], [-10.46, 1.77, 11.66], [-11.97, 4.5, 13.09], [-10.47, 2.71, 13.92], [-11.97, 0.93, 14.74], [-10.47, 3.64, 16.18], [-11.97, 0.0, 17.01], [-10.47, 1.79, 17.84], [-11.97, 4.5, 19.28], [-10.47, 2.71, 20.11], [-11.97, 0.93, 20.94], [-10.47, 3.64, 22.38], [-11.97, 0.0, 23.2], [-10.47, 1.79, 24.03], [-11.97, 4.51, 25.49], [-10.47, 2.73, 26.3], [-11.97, 0.94, 27.17], [-10.43, 3.69, 28.57], [-11.91, 0.08, 29.45], [-10.35, 1.84, 30.16], [-8.97, 4.52, 6.89], [-7.48, 2.79, 7.83], [-8.97, 0.96, 8.55], [-7.47, 3.65, 10.02], [-8.97, 0.01, 10.83], [-7.47, 1.77, 11.66], [-8.98, 4.5, 13.09], [-7.48, 2.71, 13.92], [-8.98, 0.93, 14.74], [-7.48, 3.64, 16.18], [-8.98, 0.0, 17.01], [-7.48, 1.79, 17.84], [-8.98, 4.5, 19.28], [-7.48, 2.71, 20.11], [-8.98, 0.93, 20.94], [-7.48, 3.64, 22.38], [-8.98, 0.0, 23.2], [-7.48, 1.79, 24.03], [-8.99, 4.51, 25.47], [-7.49, 2.72, 26.25], [-8.98, 0.93, 27.13], [-7.46, 3.67, 28.47], [-8.87, 0.05, 29.36], [-7.37, 1.87, 30.1], [-5.98, 4.52, 6.89], [-4.49, 2.79, 7.83], [-5.98, 0.96, 8.55], [-4.48, 3.65, 10.02], [-5.98, 0.01, 10.83], [-4.48, 1.77, 11.66], [-5.98, 4.5, 13.09], [-4.49, 2.71, 13.92], [-5.98, 0.93, 14.74], [-4.49, 3.64, 16.18], [-5.98, 0.0, 17.01], [-4.49, 1.79, 17.84], [-5.98, 4.5, 19.28], [-4.49, 2.71, 20.11], [-5.98, 0.93, 20.94], [-4.49, 3.64, 22.38], [-5.98, 0.0, 23.2], [-4.49, 1.79, 24.03], [-5.99, 4.48, 25.42], [-4.49, 2.72, 26.25], [-5.99, 0.92, 27.04], [-4.52, 3.67, 28.47], [-5.99, 0.05, 29.19], [-4.62, 1.87, 30.09], [-2.99, 4.52, 6.89], [-1.5, 2.79, 7.83], [-2.98, 0.96, 8.55], [-1.49, 3.65, 10.02], [-2.99, 0.01, 10.83], [-1.49, 1.77, 11.66], [-2.99, 4.5, 13.09], [-1.5, 2.71, 13.92], [-2.99, 0.93, 14.74], [-1.5, 3.64, 16.18], [-2.99, 0.0, 17.01], [-1.5, 1.79, 17.84], [-2.99, 4.5, 19.28], [-1.5, 2.71, 20.11], [-2.99, 0.93, 20.94], [-1.5, 3.64, 22.38], [-2.99, 0.0, 23.2], [-1.5, 1.79, 24.03], [-2.99, 4.51, 25.47], [-1.5, 2.73, 26.3], [-2.99, 0.93, 27.13], [-1.55, 3.68, 28.57], [-3.11, 0.05, 29.37], [-1.63, 1.84, 30.16], [-14.96, 4.52, 6.89], [-13.46, 2.79, 7.83], [-14.95, 0.96, 8.55], [-13.46, 3.65, 10.02], [-14.95, 0.01, 10.83], [-13.46, 1.77, 11.66], [0.0, 4.5, 13.09], [-13.46, 2.71, 13.92], [0.0, 0.93, 14.74], [-13.46, 3.64, 16.18], [0.0, 0.0, 17.01], [-13.46, 1.79, 17.84], [0.0, 4.5, 19.28], [-13.46, 2.71, 20.11], [0.0, 0.93, 20.94], [-13.46, 3.64, 22.38], [0.0, 0.0, 23.2], [-13.46, 1.79, 24.03], [-0.0, 4.51, 25.49], [-13.47, 2.73, 26.32], [-0.01, 0.94, 27.17], [-13.47, 3.7, 28.59], [-0.06, 0.08, 29.45], [-13.47, 1.84, 30.17], [-0.38, 0.92, 48.53], [-2.25, 2.0, 49.11], [-13.46, 3.24, 47.17], [-0.37, 4.62, 47.06], [-0.37, 0.54, 45.16], [-13.46, 1.92, 45.21], [-2.24, 3.25, 43.29], [-0.38, 4.62, 43.29], [-0.38, 0.53, 41.39], [-2.24, 1.9, 41.39], [-13.46, 3.25, 39.5], [-0.38, 4.62, 39.5], [-0.38, 0.53, 37.6], [-13.46, 1.9, 37.6], [-13.46, 3.29, 35.77], [-0.38, 4.63, 35.69], [-0.36, 0.53, 33.77], [-13.46, 1.89, 33.95], [-13.46, 3.25, 32.14], [-0.28, 4.67, 31.85], [-4.12, 0.92, 48.53], [-5.99, 2.0, 49.11], [-2.24, 3.24, 47.17], [-4.11, 4.62, 47.06], [-4.11, 0.54, 45.16], [-2.24, 1.92, 45.21], [-5.98, 3.25, 43.29], [-4.11, 4.62, 43.29], [-4.11, 0.53, 41.39], [-5.98, 1.9, 41.39], [-2.24, 3.25, 39.5], [-4.11, 4.62, 39.5], [-4.11, 0.53, 37.6], [-2.24, 1.9, 37.6], [-2.26, 3.28, 35.74], [-4.13, 4.65, 35.65], [-4.09, 0.54, 33.69], [-2.22, 1.89, 33.9], [-2.1, 3.27, 32.09], [-3.95, 4.65, 31.78], [-7.86, 0.92, 48.53], [-9.73, 2.0, 49.11], [-5.98, 3.24, 47.17], [-7.85, 4.62, 47.06], [-7.85, 0.54, 45.16], [-5.98, 1.92, 45.21], [-9.72, 3.25, 43.29], [-7.85, 4.62, 43.29], [-7.85, 0.53, 41.39], [-9.72, 1.9, 41.39], [-5.98, 3.25, 39.5], [-7.85, 4.62, 39.5], [-7.85, 0.53, 37.6], [-5.98, 1.9, 37.6], [-5.98, 3.24, 35.68], [-7.83, 4.65, 35.65], [-7.87, 0.54, 33.69], [-5.98, 1.91, 33.75], [-5.97, 3.32, 31.91], [-8.01, 4.64, 31.78], [-11.6, 0.92, 48.53], [-13.47, 2.0, 49.11], [-9.72, 3.24, 47.17], [-11.59, 4.62, 47.06], [-11.59, 0.54, 45.16], [-9.72, 1.92, 45.21], [-13.46, 3.25, 43.29], [-11.59, 4.62, 43.29], [-11.59, 0.53, 41.39], [-13.46, 1.9, 41.39], [-9.72, 3.25, 39.5], [-11.59, 4.62, 39.5], [-11.59, 0.53, 37.6], [-9.72, 1.9, 37.6], [-9.7, 3.28, 35.74], [-11.58, 4.63, 35.69], [-11.61, 0.53, 33.77], [-9.74, 1.89, 33.9], [-9.86, 3.27, 32.09], [-11.69, 4.66, 31.85]], "relaxed_positions_A": [[-11.96, 4.52, 6.89], [-10.47, 2.79, 7.83], [-11.96, 0.96, 8.55], [-10.46, 3.65, 10.02], [-11.96, 0.01, 10.83], [-10.46, 1.77, 11.66], [-11.97, 4.5, 13.09], [-10.47, 2.71, 13.92], [-11.97, 0.93, 14.74], [-10.47, 3.64, 16.18], [-11.97, 0.0, 17.01], [-10.47, 1.79, 17.84], [-11.97, 4.5, 19.28], [-10.47, 2.71, 20.11], [-11.97, 0.93, 20.94], [-10.47, 3.64, 22.38], [-11.97, 0.0, 23.2], [-10.47, 1.79, 24.03], [-11.97, 4.51, 25.49], [-10.48, 2.72, 26.3], [-11.97, 0.94, 27.17], [-10.44, 3.68, 28.57], [-11.92, 0.08, 29.43], [-10.36, 1.83, 30.17], [-8.97, 4.52, 6.89], [-7.48, 2.79, 7.83], [-8.97, 0.96, 8.55], [-7.47, 3.65, 10.02], [-8.97, 0.01, 10.83], [-7.47, 1.77, 11.66], [-8.98, 4.5, 13.09], [-7.48, 2.71, 13.92], [-8.98, 0.93, 14.74], [-7.48, 3.64, 16.18], [-8.98, 0.0, 17.01], [-7.48, 1.79, 17.84], [-8.98, 4.5, 19.28], [-7.48, 2.71, 20.11], [-8.98, 0.93, 20.94], [-7.48, 3.64, 22.38], [-8.98, 0.0, 23.2], [-7.48, 1.79, 24.03], [-8.98, 4.49, 25.47], [-7.49, 2.71, 26.27], [-8.99, 0.92, 27.13], [-7.47, 3.63, 28.51], [-8.88, 0.06, 29.33], [-7.38, 1.82, 30.15], [-5.98, 4.52, 6.89], [-4.49, 2.79, 7.83], [-5.98, 0.96, 8.55], [-4.48, 3.65, 10.02], [-5.98, 0.01, 10.83], [-4.48, 1.77, 11.66], [-5.98, 4.5, 13.09], [-4.49, 2.71, 13.92], [-5.98, 0.93, 14.74], [-4.49, 3.64, 16.18], [-5.98, 0.0, 17.01], [-4.49, 1.79, 17.84], [-5.98, 4.5, 19.28], [-4.49, 2.71, 20.11], [-5.98, 0.93, 20.94], [-4.49, 3.64, 22.38], [-5.98, 0.0, 23.2], [-4.49, 1.79, 24.03], [-5.98, 4.47, 25.44], [-4.48, 2.71, 26.27], [-5.98, 0.91, 27.05], [-4.5, 3.63, 28.51], [-5.99, 0.03, 29.2], [-4.59, 1.82, 30.15], [-2.99, 4.52, 6.89], [-1.5, 2.79, 7.83], [-2.98, 0.96, 8.55], [-1.49, 3.65, 10.02], [-2.99, 0.01, 10.83], [-1.49, 1.77, 11.66], [-2.99, 4.5, 13.09], [-1.5, 2.71, 13.92], [-2.99, 0.93, 14.74], [-1.5, 3.64, 16.18], [-2.99, 0.0, 17.01], [-1.5, 1.79, 17.84], [-2.99, 4.5, 19.28], [-1.5, 2.71, 20.11], [-2.99, 0.93, 20.94], [-1.5, 3.64, 22.38], [-2.99, 0.0, 23.2], [-1.5, 1.79, 24.03], [-2.99, 4.49, 25.47], [-1.49, 2.73, 26.3], [-2.98, 0.92, 27.13], [-1.54, 3.68, 28.57], [-3.09, 0.06, 29.34], [-1.61, 1.84, 30.18], [-14.96, 4.52, 6.89], [-13.46, 2.79, 7.83], [-14.95, 0.96, 8.55], [-13.46, 3.65, 10.02], [-14.95, 0.01, 10.83], [-13.46, 1.77, 11.66], [0.0, 4.5, 13.09], [-13.46, 2.71, 13.92], [0.0, 0.93, 14.74], [-13.46, 3.64, 16.18], [0.0, 0.0, 17.01], [-13.46, 1.79, 17.84], [0.0, 4.5, 19.28], [-13.46, 2.71, 20.11], [0.0, 0.93, 20.94], [-13.46, 3.64, 22.38], [0.0, 0.0, 23.2], [-13.46, 1.79, 24.03], [0.0, 4.51, 25.49], [-13.46, 2.73, 26.32], [-0.0, 0.94, 27.17], [-13.46, 3.69, 28.6], [-0.05, 0.08, 29.43], [-13.46, 1.84, 30.2], [-0.37, 0.95, 48.57], [-2.24, 2.03, 49.15], [-13.46, 3.28, 47.21], [-0.37, 4.65, 47.1], [-0.37, 0.58, 45.2], [-13.46, 1.96, 45.25], [-2.24, 3.28, 43.33], [-0.37, 4.65, 43.33], [-0.37, 0.57, 41.43], [-2.24, 1.94, 41.43], [-13.46, 3.28, 39.53], [-0.37, 4.65, 39.53], [-0.37, 0.57, 37.63], [-13.46, 1.94, 37.63], [-13.46, 3.33, 35.8], [-0.38, 4.66, 35.72], [-0.35, 0.57, 33.8], [-13.46, 1.93, 33.97], [-13.46, 3.29, 32.16], [-0.28, 4.71, 31.86], [-4.11, 0.95, 48.57], [-5.98, 2.03, 49.15], [-2.24, 3.28, 47.21], [-4.11, 4.65, 47.1], [-4.11, 0.58, 45.2], [-2.24, 1.96, 45.25], [-5.98, 3.28, 43.33], [-4.11, 4.65, 43.33], [-4.11, 0.57, 41.43], [-5.98, 1.94, 41.43], [-2.24, 3.28, 39.53], [-4.11, 4.65, 39.53], [-4.11, 0.57, 37.63], [-2.24, 1.94, 37.63], [-2.26, 3.31, 35.77], [-4.12, 4.68, 35.69], [-4.09, 0.57, 33.73], [-2.22, 1.93, 33.92], [-2.1, 3.3, 32.1], [-3.97, 4.67, 31.82], [-7.85, 0.95, 48.57], [-9.72, 2.03, 49.15], [-5.98, 3.28, 47.21], [-7.85, 4.65, 47.1], [-7.85, 0.58, 45.2], [-5.98, 1.96, 45.25], [-9.72, 3.28, 43.33], [-7.85, 4.65, 43.33], [-7.85, 0.57, 41.43], [-9.72, 1.94, 41.43], [-5.98, 3.28, 39.53], [-7.85, 4.65, 39.53], [-7.85, 0.57, 37.63], [-5.98, 1.94, 37.63], [-5.98, 3.28, 35.73], [-7.83, 4.68, 35.69], [-7.87, 0.57, 33.73], [-5.98, 1.94, 33.81], [-5.97, 3.33, 31.96], [-7.98, 4.67, 31.81], [-11.59, 0.95, 48.57], [-13.46, 2.03, 49.15], [-9.72, 3.28, 47.21], [-11.59, 4.65, 47.1], [-11.59, 0.58, 45.2], [-9.72, 1.96, 45.25], [-13.46, 3.28, 43.33], [-11.59, 4.65, 43.33], [-11.59, 0.57, 41.43], [-13.46, 1.94, 41.43], [-9.72, 3.28, 39.53], [-11.59, 4.65, 39.53], [-11.59, 0.57, 37.63], [-9.72, 1.94, 37.63], [-9.7, 3.31, 35.77], [-11.58, 4.66, 35.72], [-11.6, 0.57, 33.8], [-9.73, 1.93, 33.92], [-9.86, 3.3, 32.1], [-11.68, 4.71, 31.86]], "largest_force_eV_per_A": 0.048}, "run_times": ["structure search with the learned potential PET-MAD and D3 (200 atoms): 267 s on 16 vCPUs (AMD EPYC).", "r²SCAN+rVV10 potentials and edges of a bulk crystal in our DFT code, 2 runs (2 to 6 atoms): 4 to 9 s each on 16 vCPUs (AMD EPYC).", "HSE06 band edges of a bulk crystal in our DFT code, 2 runs (2 to 6 atoms): 8 to 9 s each on 16 vCPUs (AMD EPYC, Intel Xeon).", "r²SCAN+rVV10 relaxation of a slab in our DFT code, 3 runs (80 to 200 atoms): 115 to 1,367 s each on 16 vCPUs (AMD EPYC).", "r²SCAN+rVV10 single point of a slab in our DFT code, 3 runs (80 to 200 atoms): 31 to 425 s each on 16 vCPUs (AMD EPYC, Intel Xeon)."]}